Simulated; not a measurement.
{"what": "One Ar atom of 50 eV hits a rearranged form of amorphous Si₃N₄ with F and NH, at 30° from the normal, as an ion from a plasma would", "aimed_at": "point 2 of an evenly scattered sequence, travelling at 36° from the x axis", "series": "Other records change one of the energy, the projectile, the angle, the aim and the surface.", "method": "Born–Oppenheimer dynamics on r²SCAN forces from plane-wave PAW DFT in VASP, at a cutoff of 400 eV, with the PAW files Si_GW, N_GW_new, H_GW, F_GW_new and Ar_GW, the Γ point, Gaussian smearing of 0.08 eV and no dipole correction. Our script moved the atoms by velocity Verlet, with a varying time step. The slab was relaxed in r²SCAN, to forces of 0.02 eV/Å, and starts at rest, with no thermal or zero-point motion. The Ar arrives as a neutral atom with 50 eV far from the surface, and stands for an ion that has been neutralised on its way in. The atoms at the slab's back are on weak springs, with friction and a mass of at least 16 daltons, so that they take up the shock as a deep solid would. Atoms over 6.1 Å to the side of the first contact have a weaker friction, which takes up what would have spread sideways, unless the projectile has touched them or they're off their sites. Spin-polarised states are tried as atoms come loose. They're also tried every 70 steps while a bond is broken. If a trial's state is lower, and the atom or group that gains the moment is loose, that gets the difference back as motion, having been pulled back by too high a state. Otherwise the difference is lost. Whatever comes clear of the slab is taken out of the cell, and its energy is corrected for the rest of its way by calculating it and the slab apart. The run ends 60 fs after the last atom had 1 eV or was on its way out, or at a limit of time or steps. It goes on for up to 510 fs after the hardest collision while a halogen, or a projectile heavier than He, is driven in and most of the energy is potential, since it may then rebound. If a bond has changed, an atom other than H is over 2 Å from its place, or the slab has gained or lost an atom, it's then relaxed with its back held, which is a sudden quench.", "surface": "The slab was cut from a glass that learned NEP potentials quenched from the melt, and that r²SCAN+rVV10 relaxed to zero stress. Its lower part is held, and the cut bonds there are capped with H. The learned PET-MAD-S 1.6 annealed both the glass and the slab's top, and r²SCAN+rVV10 then chose among several forms. This is one patch of 1.2 nm² of one glass, whose sites differ from each other and from other patches'. Its top has tetrahedra that share an edge, which may be unusually reactive. All that, and any count in its name, describes the surface as it was first made. A further search with nothing added, on learned potentials and then in DFT, found a rearranged form, which is the start here. Its energy against the first, in eV a cell, is -0.44 in r²SCAN+rVV10, -0.82 in RPBE and -0.46 in rev-vdW-DF2. Back bonds broken: 2 Si–N. New ones: 2 Si–N. Pairs of tetrahedra that share an edge, which may be unusually reactive: 6, against 5 at first. A real surface needn't have this form. For this impact it was repeated sideways, to 2 times the area. The cell is Si₆₂N₈₂F₁₀H₃₆, over 233 Å², and 8.8 Å thick. Here only 54 atoms count as its back, and the rest are free.", "known_errors": "This is one trajectory, and no yield or mean. The first collision changes smoothly with the aim and the energy, but what leaves and what damage stays can change wholly with a shift of a few tenths of an Å, as a real surface's vibrations would bring. The surface is undamaged, where one under a plasma is soon disordered. The electrons stay in their ground state, so an ion's neutralisation energy and any heating of the electrons are left out. Along the part of its path that lies no more than 1 Å outside the slab, Lindhard and Scharff's formula puts the projectile's loss to them at 2.7 eV (5% of its energy), which is only a rough guide for so slow an atom, and ignores the slab's gap, which should lessen it. The usual cells' sizes and frictions were tested with the learned potential NEP89 and a ZBL repulsion, on 780 impacts of Ar at 25 to 75 eV on 13 surfaces, against cells of about 800 to 1,500 atoms, which for the amorphous ones were wider but no deeper. The projectile's fate was the same in 97%, and the energy that it kept differed by a mean 0.4% of the impact's. Where either cell lost an atom off its top, both lost as many in about 70%. The counts of broken bonds differed by 28% of their mean. This sort of impact hasn't been checked against measurements.", "depths": "Depths count down from the host's top, which is the highest atom of its own elements in the slab at rest, outside any loose molecule, and are negative above that. Bonds are judged by distance.", "first_atoms_near_the_line_of_flight_in_r²SCAN": [{"atom": "H", "depth_Å": 0.99, "off_the_line_by_Å": 1.59, "bonded_to": "1 N", "its_shortest_bond_Å": 1.02, "Bader_charge_e": 0.54}, {"atom": "N", "depth_Å": 1.76, "off_the_line_by_Å": 1.66, "bonded_to": "2 Si and 1 H", "its_shortest_bond_Å": 1.02, "Bader_charge_e": -2.06}, {"atom": "Si", "depth_Å": 2.75, "off_the_line_by_Å": 1.31, "bonded_to": "4 N", "its_shortest_bond_Å": 1.69, "Bader_charge_e": 3.09}, {"atom": "N", "depth_Å": 2.31, "off_the_line_by_Å": 0.46, "bonded_to": "3 Si", "its_shortest_bond_Å": 1.71, "Bader_charge_e": -2.3}], "outcome_in_r²SCAN": "The Ar hasn't left by the end, when it's 1.9 Å beneath the host's top, with 0.2 eV of kinetic energy. Nothing leaves within 539 fs. The impact reaches the slab's back, so the slab wasn't relaxed.", "the_trajectory_in_r²SCAN": {"fs": 539, "steps": 381, "the_projectile's_greatest_depth_Å": 2.26, "its_closest_approaches_Å": {"F": 2.47, "H": 1.8, "N": 1.51, "Si": 1.78}, "falls_to_a_lower_electronic_state": ["0.22 eV at 75 fs"], "greatest_kinetic_energy_of_one_of_the_slab's_atoms_eV": {"Si": {"in_the_trajectory": 2.57, "from_a_head-on_collision_of_two_free_atoms": 48.48}, "N": {"in_the_trajectory": 13.44, "from_a_head-on_collision_of_two_free_atoms": 38.44}, "F": {"in_the_trajectory": 0.58, "from_a_head-on_collision_of_two_free_atoms": 43.68}, "H": {"in_the_trajectory": 0.47, "from_a_head-on_collision_of_two_free_atoms": 4.8, "note": "This leaves out the H atoms at the slab's back, which were given a mass of 16 daltons."}}, "where_the_energy_is_at_the_end_eV": {"the_motion_of_all_that_left": 0.0, "the_motion_of_all_that_stayed": 3.15, "potential_energy": 15.49, "taken_up_by_friction": 31.74, "lost_in_changes_of_electronic_state": 0.22, "lost_by_the_total's_error": -0.61}, "some_steps": {"columns": ["fs", "the projectile's depth, Å", "its kinetic energy, eV", "its nearest atom, Å", "the slab's kinetic energy, eV", "the potential energy, eV"], "rows": [[0.8, -1.99, 50.03, "H 2.98", 0.0, -0.03], [5.0, -1.43, 49.99, "H 2.46", 0.0, 0.01], [9.2, -0.86, 49.5, "H 2.02", 0.01, 0.49], [13.4, -0.31, 47.56, "H 1.80", 0.17, 2.26], [17.8, 0.24, 43.56, "N 1.98", 1.06, 5.36], [22.4, 0.75, 37.79, "N 2.02", 2.84, 9.31], [27.5, 1.22, 23.56, "N 1.54", 6.62, 19.83], [28.8, 1.31, 19.55, "N 1.51", 8.5, 21.97], [101.9, 1.93, 1.07, "Si 2.46", 10.14, 29.79], [247.8, 1.9, 0.08, "Si 2.45", 7.5, 20.88], [369.3, 2.09, 0.07, "Si 2.39", 4.47, 18.71], [531.3, 1.95, 0.13, "Si 2.33", 2.74, 15.9]]}}, "the_hardest_collision": {"about": "The step with the greatest force on the projectile, before anything had left. Its potential energy counts from the slab at rest and the projectile far away, and is a single point in each method on r²SCAN's structures.", "fs": 28.8, "depth_Å": 1.31, "nearest_atom": "N", "distance_Å": 1.51, "r²SCAN_force_eV_per_Å": 34.8, "the_projectile's_kinetic_energy_eV": 19.55, "potential_energy_eV": {"r²SCAN": 21.95, "r²SCAN+rVV10": 21.72, "PBEsol": 20.64, "RPBE": 22.41}, "the_methods'_spread": "1.77 eV, which is 4% of the impact's energy"}, "tests": [{"test": "The whole impact again in PBEsol, on the slab relaxed in that at the same lattice", "note": "This one reached its limit at 567 fs, and was continued while something was on its way out, for up to half as long again.", "outcome": "The Ar is reflected, and keeps 2.13 eV (4.3% of its energy). Nothing else leaves within 652 fs. The impact reaches the slab's back, so the slab wasn't relaxed.", "the_projectile's_greatest_depth_Å": 3.64, "the_fastest_recoil_eV": 13.62}, {"test": "The whole impact again in RPBE, on the slab relaxed in that at the same lattice", "note": "This one reached its limit at 561 fs, and was continued while something was on its way out, for up to half as long again.", "outcome": "The Ar is reflected, and keeps 2.37 eV (4.7% of its energy). Nothing else leaves within 676 fs. The impact reaches the slab's back, so the slab wasn't relaxed.", "the_projectile's_greatest_depth_Å": 3.16, "the_fastest_recoil_eV": 13.91}], "starting_structure": {"about": "36 atoms at and beneath the first contact, relaxed in r²SCAN. All places are in Cartesian Å, with x and y from the aim, and z from the host's top. The line of flight crosses x = y = 0 at z = 2.67.", "cell": [[-10.136, 10.854, 0.0], [-11.321, -10.854, 0.0], [0.0, 0.0, 22.8]], "r²SCAN_gap_on_these_k-points_eV": 4.48, "atoms": ["H 3.62 2.62 0.65", "N 3.42 3.37 0.00", "F 3.79 -0.20 -0.33", "F -1.53 2.03 -0.37", "F 0.49 -2.08 -0.72", "H 0.39 4.25 -0.75", "H 0.33 0.04 -0.99", "N 0.72 3.31 -0.98", "Si 2.35 3.21 -1.37", "Si -0.42 2.19 -1.52", "N 4.65 -2.43 -1.51", "H -3.03 -1.16 -1.72", "N 0.34 0.70 -1.76", "Si 3.92 -0.87 -1.78", "N 2.22 -3.81 -1.82", "Si 1.26 -2.41 -2.09", "N 3.25 4.44 -2.20", "N 2.83 1.84 -2.31", "N 2.30 -1.04 -2.41", "Si 1.75 0.59 -2.75", "N 4.83 0.25 -2.77", "N -3.21 1.23 -2.86", "Si 4.44 1.97 -2.96", "N -1.12 2.58 -3.03", "N -0.08 -2.95 -3.13", "Si -1.80 1.15 -3.90", "Si -1.59 3.94 -4.04", "N -0.96 -0.34 -4.27", "N 1.53 0.92 -4.40", "Si -0.69 -2.04 -4.49", "Si 0.44 -0.03 -5.31", "N -0.47 3.66 -5.33", "N 0.82 -1.73 -5.38", "N -2.13 1.55 -5.58", "Si 1.95 1.78 -5.86", "N 0.53 1.18 -6.64"]}, "run_times": ["r²SCAN relaxation in VASP, 2 runs (190 atoms): 3,212 to 3,741 s each on 32 vCPUs (AMD EPYC, Intel Xeon).", "single points of a free atom or molecule in VASP, in several spin states (r²SCAN) (1 atoms): 32 s on 16 vCPUs (AMD EPYC).", "a leg of a r²SCAN trajectory in VASP, 7 runs (191 atoms): 3,867 to 7,714 s each on 32 vCPUs (AMD EPYC, Intel Xeon).", "single points in VASP (r²SCAN, r²SCAN+rVV10, PBEsol, RPBE), 2 runs (190 to 191 atoms): 456 to 486 s each on 32 vCPUs (Intel Xeon).", "single points of a free atom or molecule in VASP, in several spin states (r²SCAN, r²SCAN+rVV10, PBEsol, RPBE) (1 atoms): 54 s on 16 vCPUs (AMD EPYC).", "r²SCAN single point in VASP, with Bader's charges by critic2 (190 atoms): 361 s on 32 vCPUs (AMD EPYC).", "PBEsol relaxation in VASP (190 atoms): 1,227 s on 32 vCPUs (AMD EPYC).", "single points of a free atom or molecule in VASP, in several spin states (PBEsol) (1 atoms): 13 s on 16 vCPUs (AMD EPYC).", "a leg of a PBEsol trajectory in VASP, 4 runs (191 atoms): 2,502 to 7,268 s each on 32 vCPUs (AMD EPYC).", "RPBE relaxation in VASP (190 atoms): 2,538 s on 32 vCPUs (AMD EPYC).", "single points of a free atom or molecule in VASP, in several spin states (RPBE) (1 atoms): 24 s on 16 vCPUs (AMD EPYC).", "a leg of a RPBE trajectory in VASP, 5 runs (191 atoms): 4,960 to 7,314 s each on 32 vCPUs (AMD EPYC, Intel Xeon)."]}